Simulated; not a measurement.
{"material": "Cmcm HfSi₂(021) on F-43m AlAs(110)", "family": "metals on semiconductors and insulators", "design": {"substrate": "AlAs", "film": "HfSi2", "fit": 1}, "method": "One abrupt interface between two stoichiometric slabs in vacuum, at 0 K, with the film strained to the substrate. Indices are on the axes of each space group's standard setting. Each crystal was relaxed beforehand in r²SCAN+rVV10 in VASP. The learned potential PET-MAD ranked its faces and endings, and with D3 chose the arrangement, and but for magnetic metals and some other magnets set the film's thinning and inner displacements and each slab's far face, which DFT holds as they are. r²SCAN+rVV10 in our DFT code (PAW, 480 eV, dipole correction) relaxed up to 6 Å on each side of the interface, and the same atoms of each slab alone, for up to three pairs of endings. The values are those of the pair with the highest work of separation less the cost of its two cuts, which is the potential's less what the bare slabs gain in DFT. Band edges are those of the unstrained bulk crystals in HSE06, plus any spin–orbit shift from r²SCAN in VASP, lined up by the atoms' potentials in each slab's middle, and followed to the interface along any field there.", "check_against_measurements": {"summary": "The barriers were compared with published measurements on 249 pairs, whatever face was measured and with a pair's two barriers related by its measured gap, and were 0.45 eV off for electrons and 0.53 for holes (root mean square), with the largest misses on wide gaps. Their differences between two substrates under one metal beat predicting none, though for electrons only narrowly without the gaps of over 5 eV, but those between two metals on one substrate didn't: they were 0.44 eV off against 0.38, though 70% of those measured at 0.2 eV or more had the right sign. The works were compared with those of 62 pairs, mostly from liquid drops on ceramics or glass and then raised by 28% (the median by which the solid metals' calculated surface energies exceed their liquids' measured surface tensions), and were 0.76 J/m² too high on average, most of all on nitrides, SiC and diamond, and their differences were worse than predicting none (1.04 against 0.54 J/m²). The dipole is unchecked. Where two metals' barriers were calculated to differ by 0.65 eV or more, the measured difference was typically a third of that, so a ranking of metals is the calculation's, and may not hold in real contacts. The 25 electron barriers that were calculated at 0.6 eV or less, with 1.5 eV or more for holes, were 0.5 eV too low on average. About a fifth of the library was added after this comparison: most of its magnets, ordered alloys and semimetals, every crystal of over 24 atoms, and those with Pr, Nd or a noble gas. Eleven electron barriers with those metals, seven of them Cr's, were then 0.77 eV off, or 0.43 without Cr on BN, which was 2.2 eV too low. Three more were stopped unfinished.", "properties": {"electron barrier": {"bar": "missed, with an error in a change of substrate of 0.63 eV, against a bar of 0.40 and 1.31 for predicting no change", "least_change_taken_as_resolved": "0.65 eV"}, "hole barrier": {"bar": "missed, with an error in a change of substrate of 0.80 eV, against a bar of 0.40 and 1.71 for predicting no change", "least_change_taken_as_resolved": "0.8 eV"}}, "failed": {"a barrier's change between two metals on one substrate": "an error of 0.44 eV, against a bar of 0.40 and 0.38 for predicting no change", "work of separation": "an error in a change of 1.04 J/m², against a bar of 0.45 and 0.54 for predicting no change"}}, "known_limit": "Against measurements of liquid metals on crystals with a gap, this method's works of separation did worse than predicting no change. They are those of ideal, clean faces, and can be many times the measured ones, above all on diamond, SiC and nitrides. Our DFT code often warns that a k-mesh, which is shifted off Γ, lacks the crystal's symmetry. For 107 bulk crystals with that warning, the HSE06 gaps were within 0.1 eV of VASP's. Its effect on the slabs is untested.", "warnings": ["Nothing tests how far the two crystals would react in time, or whether this interface could be grown. Other faces, endings or oxygen contents can give very different values."], "caution": "Some of these results are doubtful; see the notes after them.", "substrate": {"formula": "AlAs", "space_group": "F-43m", "lattice_lengths_A": [5.667, 5.667, 5.667], "face": "(110)", "cells_in_the_ending": 1, "outer_planes_before_relaxing": "AlAs, AlAs at 2.0 Å", "on_the_relaxed_bare_face": "each element's outermost atom lies at a depth of 0.0 Å for As and 0.7 Å for Al", "hse06_gap_eV": 1.98, "r2scan_rvv10_gap_without_spin_orbit_coupling_eV": 1.76, "spin_orbit_coupling_included": true, "bare_ionisation_energy_eV": 5.76, "bare_electron_affinity_eV": 3.78}, "film": {"formula": "HfSi2", "space_group": "Cmcm", "lattice_lengths_A": [3.649, 14.542, 3.638], "face": "(021)", "cells_in_the_ending": 1, "outer_planes_before_relaxing": "Si, Si at 0.3 Å, Hf₂ at 1.2 Å, Si at 2.0 Å", "on_the_relaxed_bare_face": "each element's outermost atom lies at a depth of 0.0 Å for Si and 1.1 Å for Hf", "note": "The lattice lengths are the unstrained crystal's, and the bare levels the strained film's.", "bare_work_function_eV": 4.93}, "fit": "3 cells of HfSi₂(021) on 4 of AlAs(110), with [3-12] along [1-1-1], in 90.8 Å² and 144 atoms; the film is strained by +3.5% and −1.4% in the plane and −0.9% along its normal", "values": {"electron_barrier_eV": 0.51, "hole_barrier_eV": 1.47, "work_of_separation_J_per_m2": 1.17, "shortest_distance_across_A": 2.3, "interface_dipole_eV": 0.64}, "standard_errors": {}, "definitions": {"electron_barrier_eV": "The substrate's conduction edge less the Fermi level.", "hole_barrier_eV": "The Fermi level less the substrate's valence edge.", "work_of_separation_J_per_m2": "The energy to part the interface into two relaxed slabs, with the film still strained.", "shortest_distance_across_A": "The shortest distance between an atom of the substrate and one of the film.", "interface_dipole_eV": "How far joining raises the film's levels against the substrate's, from where a common vacuum level puts them."}, "search": ["the learned potential PET-MAD, with D3's dispersion, relaxed 32 placings, and has a work of separation of 1.42 J/m² for this one", "AlAs ends, before relaxing and in one cell of its face, in AlAs, AlAs at 2.0 Å", "HfSi₂ ends, before relaxing and in one cell of its face, in Si, Si at 0.3 Å, Hf₂ at 1.2 Å, Si at 2.0 Å"], "other_endings": [], "bonding": "shortest distance across 2.30 Å (Si–As, the film's atom first); contacts within 1.17 times their covalent radii and 0.7 Å of both atoms' shortest: Si–As 4.4 per nm² at 2.30–2.50 Å, Si–Al 5.5 per nm² at 2.40–2.62 Å, Hf–Al 3.3 per nm² at 2.77–2.93 Å, Hf–As 4.4 per nm² at 2.78–3.15 Å", "structure": {"cell_A": [[8.015, 5.667, 0.0], [-8.015, 5.667, 0.0], [0.0, 0.0, 43.2]], "symbols": "Al As Al As Al As Al As Al As Al As Al As Al As Al As Al As Al As Al As Al As Al As Al As Al As Al As Al As Al As Al As Al As Al As Al As Al As Al As Al As Al As Al As Al As Al As Al As Al As Al As Al As Al As Al As Si Si Hf Hf Si Si Si Si Hf Hf Si Si Si Si Hf Hf Si Si Si Si Hf Hf Si Si Si Si Hf Hf Si Si Si Si Hf Hf Si Si Si Si Hf Hf Si Si Si Si Hf Hf Si Si Si Si Hf Hf Si Si Si Si Hf Hf Si Si Si Si Hf Hf Si Si Si Si Hf Hf Si Si", "substrate_atoms": 72, "positions_from_the_learned_potential_A": [[-4.01, 5.24, 7.44], [-2.01, 9.75, 6.76], [-2.0, 8.52, 8.88], [-4.01, 7.09, 8.99], [-4.01, 5.65, 11.0], [-2.0, 9.89, 10.96], [-2.0, 8.5, 12.98], [-4.01, 7.08, 12.98], [-4.01, 5.67, 14.98], [-2.0, 9.92, 14.98], [-2.0, 8.5, 16.99], [-4.01, 7.08, 16.99], [-4.0, 5.68, 19.04], [-1.99, 9.92, 19.0], [-2.05, 8.57, 21.03], [-4.02, 7.09, 21.13], [-3.96, 6.72, 23.63], [5.59, 4.28, 23.14], [-0.0, 10.91, 7.44], [2.0, 4.08, 6.76], [2.0, 2.85, 8.88], [-0.0, 1.43, 8.99], [0.0, 11.32, 11.0], [2.0, 4.22, 10.96], [2.0, 2.83, 12.98], [0.0, 1.42, 12.98], [0.0, 0.0, 14.98], [2.0, 4.25, 14.98], [2.0, 2.83, 16.99], [0.0, 1.42, 16.99], [-7.99, 5.67, 18.98], [1.98, 4.27, 18.96], [1.99, 2.85, 20.91], [0.04, 1.39, 21.02], [-6.94, 6.24, 23.1], [1.98, 4.31, 22.93], [-0.0, 5.24, 7.44], [2.0, 9.75, 6.76], [2.0, 8.52, 8.88], [-0.0, 7.09, 8.99], [0.0, 5.65, 11.0], [2.0, 9.89, 10.96], [2.0, 8.5, 12.98], [0.0, 7.08, 12.98], [-0.0, 5.67, 14.98], [-6.01, 4.25, 14.98], [2.0, 8.5, 16.99], [0.0, 7.08, 16.99], [-0.03, 5.67, 18.94], [-6.0, 4.27, 19.01], [1.97, 8.43, 20.92], [-0.08, 7.1, 20.92], [-0.2, 5.43, 22.69], [1.57, 9.41, 23.12], [4.0, 5.24, 7.44], [-2.01, 4.08, 6.76], [-2.0, 2.85, 8.88], [4.01, 7.09, 8.99], [4.01, 5.65, 11.0], [-2.0, 4.22, 10.96], [-2.0, 2.83, 12.98], [4.01, 7.08, 12.98], [4.01, 5.67, 14.98], [-2.0, 4.25, 14.98], [-2.0, 2.83, 16.99], [4.01, 7.08, 16.99], [4.01, 5.61, 18.9], [-2.0, 4.24, 19.0], [-2.03, 2.72, 20.91], [3.97, 7.07, 20.82], [3.81, 5.96, 22.92], [-2.23, 4.09, 22.89], [3.96, 6.74, 36.44], [0.26, 6.74, 35.98], [5.64, 4.85, 35.36], [2.25, 4.85, 35.15], [-0.47, 4.85, 34.53], [4.14, 6.74, 34.12], [1.94, 6.74, 33.23], [6.68, 4.85, 32.8], [4.01, 4.85, 32.17], [0.54, 4.85, 31.89], [5.86, 6.75, 31.25], [2.57, 6.74, 30.89], [0.37, 6.73, 29.98], [5.09, 4.86, 29.62], [2.41, 4.83, 28.96], [-1.07, 1.07, 28.69], [4.27, 6.73, 28.05], [1.0, 6.71, 27.67], [6.76, 4.83, 26.73], [3.45, 4.82, 26.37], [0.75, 4.85, 25.7], [5.34, 6.7, 25.57], [2.72, 6.76, 25.0], [-0.9, 6.89, 24.47], [3.96, 2.96, 36.44], [0.26, 2.96, 35.98], [-2.37, 6.74, 35.36], [-5.77, 6.74, 35.15], [-0.47, 1.07, 34.53], [4.14, 2.96, 34.12], [1.94, 2.96, 33.23], [-1.33, 6.74, 32.8], [-4.0, 6.74, 32.17], [0.54, 1.07, 31.89], [-2.15, 8.64, 31.25], [2.57, 2.96, 30.89], [0.37, 2.96, 29.98], [-2.93, 6.74, 29.62], [-5.64, 6.75, 28.99], [-1.07, 8.62, 28.69], [-3.76, 8.62, 28.06], [0.92, 2.99, 27.66], [-1.2, 6.72, 26.77], [-4.52, 6.75, 26.54], [0.76, 1.1, 25.8], [-2.7, 8.58, 25.52], [2.63, 2.89, 24.82], [-0.86, 2.86, 24.42], [-4.06, 4.85, 36.44], [0.26, 10.52, 35.98], [-2.37, 2.96, 35.36], [2.25, 8.63, 35.15], [-0.47, 8.63, 34.53], [-3.87, 4.85, 34.12], [-6.08, 4.85, 33.23], [-1.33, 2.96, 32.8], [-4.0, 2.96, 32.17], [0.54, 8.63, 31.89], [-2.15, 4.86, 31.25], [-5.45, 4.85, 30.89], [0.37, 10.51, 29.98], [-2.93, 2.95, 29.62], [2.41, 8.63, 28.95], [-1.08, 4.85, 28.7], [-3.77, 4.87, 28.07], [0.95, 10.51, 27.67], [-1.31, 2.99, 26.74], [3.52, 8.63, 26.38], [0.81, 8.6, 25.77], [-2.69, 4.92, 25.53], [-5.32, 4.91, 24.88], [-0.57, 10.49, 24.4]], "relaxed_positions_A": [[-4.01, 5.24, 7.44], [-2.01, 9.75, 6.76], [-2.0, 8.52, 8.88], [-4.01, 7.09, 8.99], [-4.01, 5.65, 11.0], [-2.0, 9.89, 10.96], [-2.0, 8.5, 12.98], [-4.01, 7.08, 12.98], [-4.01, 5.67, 14.98], [-2.0, 9.92, 14.98], [-2.0, 8.5, 16.99], [-4.01, 7.08, 16.99], [-3.98, 5.69, 19.06], [-1.98, 9.91, 19.0], [-2.01, 8.57, 21.06], [-3.99, 7.09, 21.14], [-3.95, 6.75, 23.65], [5.59, 4.28, 23.15], [-0.0, 10.91, 7.44], [2.0, 4.08, 6.76], [2.0, 2.85, 8.88], [-0.0, 1.43, 8.99], [0.0, 11.32, 11.0], [2.0, 4.22, 10.96], [2.0, 2.83, 12.98], [0.0, 1.42, 12.98], [0.0, 0.0, 14.98], [2.0, 4.25, 14.98], [2.0, 2.83, 16.99], [0.0, 1.42, 16.99], [-7.98, 5.65, 18.99], [2.0, 4.27, 18.95], [2.02, 2.86, 20.93], [0.07, 1.39, 20.99], [-7.03, 6.2, 23.11], [1.96, 4.32, 22.92], [-0.0, 5.24, 7.44], [2.0, 9.75, 6.76], [2.0, 8.52, 8.88], [-0.0, 7.09, 8.99], [0.0, 5.65, 11.0], [2.0, 9.89, 10.96], [2.0, 8.5, 12.98], [0.0, 7.08, 12.98], [0.0, 5.67, 14.98], [-6.01, 4.25, 14.98], [2.0, 8.5, 16.99], [0.0, 7.08, 16.99], [-0.02, 5.66, 18.94], [-5.98, 4.27, 19.0], [2.03, 8.45, 20.94], [-0.02, 7.13, 20.86], [-0.16, 5.51, 22.67], [1.52, 9.41, 23.12], [4.0, 5.24, 7.44], [-2.01, 4.08, 6.76], [-2.0, 2.85, 8.88], [4.01, 7.09, 8.99], [4.01, 5.65, 11.0], [-2.0, 4.22, 10.96], [-2.0, 2.83, 12.98], [4.01, 7.08, 12.98], [4.01, 5.67, 14.98], [-2.0, 4.25, 14.98], [-2.0, 2.83, 16.99], [4.01, 7.08, 16.99], [4.02, 5.62, 18.92], [-2.0, 4.23, 19.0], [-2.0, 2.72, 20.95], [4.01, 7.06, 20.85], [3.8, 5.94, 22.96], [-2.13, 4.1, 22.92], [3.93, 6.73, 36.51], [0.23, 6.74, 36.05], [5.61, 4.85, 35.42], [2.22, 4.84, 35.22], [-0.5, 4.85, 34.59], [4.11, 6.74, 34.19], [1.91, 6.73, 33.3], [6.65, 4.85, 32.87], [3.98, 4.85, 32.23], [0.51, 4.84, 31.96], [5.83, 6.74, 31.31], [2.54, 6.73, 30.96], [0.34, 6.73, 30.05], [5.06, 4.85, 29.68], [2.38, 4.84, 29.01], [-1.11, 1.07, 28.74], [4.24, 6.74, 28.12], [0.99, 6.72, 27.71], [6.75, 4.82, 26.8], [3.42, 4.8, 26.37], [0.73, 4.85, 25.77], [5.33, 6.7, 25.67], [2.71, 6.77, 25.03], [-0.91, 6.85, 24.5], [3.93, 2.96, 36.51], [0.23, 2.96, 36.05], [-2.4, 6.73, 35.42], [-5.8, 6.73, 35.22], [-0.5, 1.07, 34.59], [4.11, 2.96, 34.19], [1.91, 2.96, 33.3], [-1.36, 6.74, 32.87], [-4.03, 6.74, 32.23], [0.51, 1.06, 31.96], [-2.18, 8.63, 31.31], [2.54, 2.96, 30.96], [0.34, 2.95, 30.05], [-2.97, 6.73, 29.69], [-5.67, 6.74, 29.03], [-1.1, 8.62, 28.74], [-3.79, 8.63, 28.1], [0.92, 3.0, 27.72], [-1.21, 6.72, 26.81], [-4.55, 6.75, 26.57], [0.76, 1.1, 25.82], [-2.71, 8.58, 25.56], [2.61, 2.9, 24.86], [-0.88, 2.8, 24.46], [-4.09, 4.84, 36.51], [0.23, 10.52, 36.05], [-2.4, 2.96, 35.42], [2.22, 8.62, 35.22], [-0.5, 8.62, 34.59], [-3.9, 4.85, 34.19], [-6.11, 4.84, 33.3], [-1.36, 2.96, 32.87], [-4.03, 2.96, 32.23], [0.51, 8.62, 31.96], [-2.18, 4.85, 31.31], [-5.48, 4.85, 30.96], [0.34, 10.51, 30.05], [-2.97, 2.95, 29.67], [2.38, 8.62, 29.01], [-1.11, 4.84, 28.75], [-3.79, 4.85, 28.09], [0.95, 10.49, 27.71], [-1.31, 2.99, 26.79], [3.5, 8.65, 26.39], [0.78, 8.6, 25.78], [-2.71, 4.91, 25.56], [-5.33, 4.92, 24.9], [-0.63, 10.5, 24.49]], "largest_force_eV_per_A": 0.044}, "notes_on_the_results": {"warnings": ["The joined cell has rearranged, moving an atom of Al in AlAs by 1.3 Å, and another search could end elsewhere.", "The crystals have begun to react or mix, and the values include that. These atoms have lost at least half of their shortest bonds to their own crystal, and are bonded to the other: 1 Al of AlAs (from As to Si)."]}, "run_times": ["structure search with the learned potential PET-MAD and D3 (144 atoms): 196 s on 16 vCPUs (Intel Xeon).", "r²SCAN+rVV10 potentials and edges of a bulk crystal in our DFT code (2 atoms): 4 s on 16 vCPUs (AMD EPYC).", "HSE06 band edges of a bulk crystal in our DFT code (2 atoms): 6 s on 16 vCPUs (AMD EPYC).", "r²SCAN+rVV10 relaxation of a slab in our DFT code, 3 runs (72 to 144 atoms): 60 to 355 s each on 16 vCPUs (Intel Xeon).", "r²SCAN+rVV10 single point of a slab in our DFT code, 3 runs (72 to 144 atoms): 88 to 527 s each on 16 vCPUs (Intel Xeon)."]}